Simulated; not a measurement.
{"formula": "Y2Pd3AuSi4", "space_group": "P-4m2", "property": "orbital make-up of the electronic states", "method": {"name": "r²SCAN, with Löwdin's projections of the states", "program": "our DFT code", "known_error": "In our tests on 61 crystals, our DFT code and VASP agreed within 0.05 eV on a centre and 1 point on a share nine times in ten, but another choice of orbitals often changes a share by 10 to 60% of itself, and typically moves a centre by 0.1 eV, or by 0.3 for an early metal's d and 0.7 for a metal's p."}, "notes": ["Our DFT code projects the states on free atoms' orbitals, made orthogonal by Löwdin's method, and our own script averages over energy, so counts and shares are approximate.", "A shell's centre is the mean energy of the middle 80% of its filled states, over all its element's atoms, and its marks are the means around their 10% and 90% points. Its count includes its share of the bonds, so a formally empty shell has one too.", "Energies are from the Fermi level, and states are counted down to −12 eV, or −17 for Y 4d and Si 3p. A shell may have gaps between its marks, so its centre is a mean and needn't be a level. Weight in a distant band can pull a mark far out, and the centre too.", "Densities of states are of both spins, and are converged to about 5%, except beside narrow peaks and in dips. Those at the Fermi level are averaged over about 0.1 eV, so beside a steep edge they take in its tail.", "The rest of the states lies in shells that aren't named, such as most elements' outer s, or in no orbital, as between the atoms. Most metals' empty p shells aren't projected on, so their neighbours' counts and shares take in part of that weight.", "The d shell of Y is wide enough to take in part of the neighbours' states, so its weight in the filled states and at the Fermi level can be too high.", "These states are calculated without spin–orbit coupling, which would split Au 5d."], "caution": "The crystal's structure or ground state is in some doubt; see the notes after the results.", "structure": {"cell": {"a": 4.173, "c": 9.979}, "sites": [["Y", "2g", 0, 0.5, 0.2542], ["Pd", "1a", 0, 0, 0], ["Pd", "2g", 0, 0.5, 0.6218], ["Au", "1b", 0.5, 0.5, 0], ["Si", "1c", 0.5, 0.5, 0.5], ["Si", "1d", 0, 0, 0.5], ["Si", "2g", 0, 0.5, 0.8602]], "relaxed_in": "r²SCAN", "starting_structure": "a guess, made by putting other elements into a known structure and scaling its cell"}, "values": {"filled_shells": {"Y 4d": {"electrons_per_atom": 2.2, "centre_eV": -2.63, "lower_mark_eV": -7.9, "upper_mark_eV": -0.4}, "Pd 4d": {"electrons_per_atom": 9.2, "centre_eV": -4.38, "lower_mark_eV": -6.4, "upper_mark_eV": -2.3}, "Au 5d": {"electrons_per_atom": 9.5, "centre_eV": -5.76, "lower_mark_eV": -7.1, "upper_mark_eV": -3.4}, "Si 3p": {"electrons_per_atom": 3.0, "centre_eV": -3.76, "lower_mark_eV": -7.0, "upper_mark_eV": -0.8}}, "states_at_the_fermi_level_per_eV_per_atom": 0.34, "mean_states_per_eV_per_atom_in_ranges_from_the_fermi_level": {"−1.5 to 0 eV": 0.48, "−0.3 to 0 eV": 0.36, "0 to 0.3 eV": 0.31, "0 to 1.5 eV": 0.3}, "shares_at_the_fermi_level_percent": {"Si 3p": 36, "Y 4d": 33, "Pd 4d": 15, "Au 5d": 4, "the rest": 13}, "states_at_the_fermi_level_per_eV_per_atom_of_its_element": {"Y 4d": 0.55, "Pd 4d": 0.17, "Au 5d": 0.13, "Si 3p": 0.3}}, "ground_state": {"method": "r²SCAN", "program": "our DFT code", "energy_above_hull_meV_per_atom": 45, "magnetic_order": "none"}, "notes_on_the_results": {"notes": ["Within 1.5 eV of the Fermi level the density of states, per eV and atom and averaged over about 0.1 eV, is highest (0.62) at −1.05 eV. Within 1.5 eV of the Fermi level it is lowest (0.22) at +1.45 eV.", "The remaining notes are on the crystal's structure and ground state.", "The crystal lies 45 meV per atom above another structure of this formula, one built by analogy with a form of Eu₂Pd₃AuSi₄, in space group P-4m2 too but with its atoms arranged differently."]}, "run_times": {"this_property": ["Our DFT code, r²SCAN single point with density of states (10 atoms, 324 k-points, 1,792-point k-mesh for the density of states): 16 s on 16 vCPUs (AMD EPYC)."]}}